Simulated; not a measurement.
{"material": "I-42d CuBS₂(101) on Pca2₁ HfO₂(100)", "family": "junctions of semiconductors and insulators", "design": {"substrate": "HfO2 Pca2_1", "film": "CuBS2", "fit": 1}, "method": "One abrupt interface between two stoichiometric slabs in vacuum, at 0 K, with the film strained to the substrate. Indices are on the axes of each space group's standard setting. Each crystal was relaxed beforehand in r²SCAN+rVV10 in VASP. The learned potential PET-MAD ranked its faces and endings, and with D3 chose the arrangement, and but for magnetic metals and some other magnets set the film's thinning and inner displacements and each slab's far face, which DFT holds as they are. r²SCAN+rVV10 in our DFT code (PAW, 480 eV, dipole correction) relaxed up to 6 Å on each side of the interface, and the same atoms of each slab alone, for up to three pairs of endings. The values are those of the pair with the highest work of separation less the cost of its two cuts, which is the potential's less what the bare slabs gain in DFT. Band edges are those of the unstrained bulk crystals in HSE06, plus any spin–orbit shift from r²SCAN in VASP, lined up by the atoms' potentials in each slab's middle, and followed to the interface along any field there.", "check_against_measurements": {"summary": "The valence offsets were compared with published measurements on 103 pairs, whatever face was measured, and the conduction offsets on 40, many of them derived from measured gaps. They were 0.91 and 0.93 eV off (root mean square). Half of the valence offsets were within 0.38 eV, but 19 missed by over 1 eV, and the worst by 3.9 eV. Sorted afterwards, those with a face that is said to be made neutral by a partly filled plane, or with a warning of a field, did no better than predicting no change, and those with a gap of over 6 eV were about 1.2 eV off. The work and the dipole are unchecked. About a fifth of the library was added after this comparison: most of its magnets, ordered alloys and semimetals, every crystal of over 24 atoms, and those with Pr, Nd or a noble gas.", "properties": {"valence offset": {"bar": "missed, with a mean error in a change of 0.92 eV, against a bar of 0.35 and 1.76 for predicting no change", "least_change_taken_as_resolved": "0.95 eV"}, "conduction offset": {"bar": "missed, with a mean error in a change of 0.70 eV, against a bar of 0.35 and 1.42 for predicting no change", "least_change_taken_as_resolved": "0.95 eV"}}}, "known_limit": "Our DFT code often warns that a k-mesh, which is shifted off Γ, lacks the crystal's symmetry. For 107 bulk crystals with that warning, the HSE06 gaps were within 0.1 eV of VASP's. Its effect on the slabs is untested.", "warnings": ["Nothing tests how far the two crystals would react in time, or whether this interface could be grown. Other faces, endings or oxygen contents can give very different values."], "caution": "Some of these results are doubtful; see the notes after them.", "substrate": {"formula": "HfO2", "space_group": "Pca2_1", "lattice_lengths_A": [5.223, 5.015, 5.037], "face": "(100)", "cells_in_the_ending": 1, "outer_planes_before_relaxing": "O, O at 0.5 Å, Hf at 1.1 Å, Hf at 1.4 Å (the cut goes through a plane of O₂, and leaves it partly filled, with O)", "on_the_relaxed_bare_face": "each element's outermost atom lies at a depth of 0.0 Å for O and 0.9 Å for Hf", "hse06_gap_eV": 6.04, "r2scan_rvv10_gap_without_spin_orbit_coupling_eV": 4.95, "spin_orbit_coupling_included": true, "bare_ionisation_energy_eV": 8.8, "bare_electron_affinity_eV": 2.76}, "film": {"formula": "CuBS2", "space_group": "I-42d", "lattice_lengths_A": [4.974, 4.974, 9.012], "face": "(101)", "cells_in_the_ending": 1, "outer_planes_before_relaxing": "Cu, S at 0.5 Å, Cu at 1.1 Å, S at 1.9 Å", "on_the_relaxed_bare_face": "each element's outermost atom lies at a depth of 0.0 Å for S, 0.1 Å for Cu and 1.8 Å for B", "note": "The lattice lengths are the unstrained crystal's, and the bare levels the strained film's.", "hse06_gap_eV": 2.74, "r2scan_rvv10_gap_without_spin_orbit_coupling_eV": 1.91, "spin_orbit_coupling_included": true, "bare_ionisation_energy_eV": 5.57, "bare_electron_affinity_eV": 2.84}, "fit": "2 cells of CuBS₂(101) on 2 of HfO₂(100), with [010] along [010], in 50.5 Å² and 164 atoms; the film is strained by +0.8% and −2.1% in the plane and +0.4% along its normal", "values": {"valence_offset_eV": 3.21, "conduction_offset_eV": -0.1, "work_of_separation_J_per_m2": 0.83, "shortest_distance_across_A": 1.9, "interface_dipole_eV": -0.02, "alignment": "between types I and II, as the two conduction edges are nearly level"}, "standard_errors": {}, "definitions": {"valence_offset_eV": "The film's valence edge less the substrate's.", "conduction_offset_eV": "The film's conduction edge less the substrate's.", "work_of_separation_J_per_m2": "The energy to part the interface into two relaxed slabs, with the film still strained.", "shortest_distance_across_A": "The shortest distance between an atom of the substrate and one of the film.", "interface_dipole_eV": "How far joining raises the film's levels against the substrate's, from where a common vacuum level puts them."}, "search": ["the learned potential PET-MAD, with D3's dispersion, relaxed 64 placings of 2 pairs of endings, and has a work of separation of 0.92 J/m² for this one", "HfO₂ ends, before relaxing and in one cell of its face, in O, O at 0.5 Å, Hf at 1.1 Å, Hf at 1.4 Å (the cut goes through a plane of O₂, and leaves it partly filled, with O)", "CuBS₂ ends, before relaxing and in one cell of its face, in Cu, S at 0.5 Å, Cu at 1.1 Å, S at 1.9 Å"], "other_endings": ["in the same DFT with CuBS₂ ending in S, B at 0.3 Å, S at 0.9 Å, B at 1.4 Å, which ranks 0.23 J/m² behind: valence offset +3.53 eV, conduction offset +0.23 eV, dipole +1.05 eV and work of separation 0.60 J/m², with a bare ionisation energy of 6.32 eV for CuBS₂ and B–O nearest across (its joined cell's furthest atom, of O, moved 0.81 Å; less sure, for the start of a reaction or of mixing)"], "bonding": "shortest distance across 1.90 Å (Cu–O, the film's atom first); contacts within 1.17 times their covalent radii and 0.7 Å of both atoms' shortest: Cu–O 5.9 per nm² at 1.90–1.99 Å, S–Hf 4.0 per nm² at 2.63–3.20 Å", "structure": {"cell_A": [[5.015, 0.0, 0.0], [0.0, 10.074, 0.0], [0.0, 0.0, 53.76]], "symbols": "O O Hf Hf O O O O Hf Hf O O O O Hf Hf O O O O Hf Hf O O O O Hf Hf O O O O Hf Hf O O O O Hf Hf O O O O Hf Hf O O O O Hf Hf O O O O Hf Hf O O O O Hf Hf O O O O Hf Hf O O O O Hf Hf O O O O Hf Hf O O S B S B S Cu S Cu S B S B S Cu S Cu S B S B S Cu S Cu S B S B S Cu S Cu S B S B S Cu S Cu S B S B S Cu S Cu S B S B S Cu S Cu S B S B S Cu S Cu S B S B S Cu S Cu S B S B S Cu S Cu", "substrate_atoms": 84, "positions_from_the_learned_potential_A": [[0.01, 3.82, 6.82], [2.46, 1.13, 7.0], [1.2, 2.53, 7.75], [3.79, 10.03, 7.93], [2.72, 3.43, 8.62], [0.08, 1.29, 8.87], [0.11, 3.79, 9.41], [2.74, 0.84, 9.75], [3.82, 2.52, 10.34], [1.18, 10.05, 10.67], [2.18, 3.27, 11.24], [4.83, 1.26, 11.66], [4.82, 3.77, 11.97], [2.15, 0.69, 12.45], [1.17, 2.52, 12.97], [3.85, 0.0, 13.31], [2.87, 3.21, 13.83], [0.2, 1.26, 14.37], [0.2, 3.78, 14.53], [2.87, 0.69, 15.07], [3.85, 2.52, 15.58], [1.17, 0.0, 15.93], [2.15, 3.21, 16.44], [4.81, 1.26, 16.98], [4.81, 3.78, 17.14], [2.15, 0.69, 17.68], [1.17, 2.52, 18.2], [3.85, 0.0, 18.54], [2.87, 3.21, 19.05], [0.18, 1.26, 19.57], [0.17, 3.8, 19.85], [2.82, 0.75, 20.3], [3.81, 2.52, 20.8], [1.18, 0.0, 21.17], [2.16, 3.29, 21.69], [4.85, 1.29, 22.12], [4.81, 3.9, 22.62], [2.22, 0.84, 22.99], [1.17, 2.53, 23.42], [3.87, 0.12, 23.78], [2.41, 3.61, 24.41], [4.78, 1.68, 24.68], [0.01, 8.85, 6.82], [2.46, 6.16, 7.0], [1.2, 7.57, 7.75], [3.79, 4.99, 7.93], [2.72, 8.47, 8.62], [0.08, 6.32, 8.87], [0.11, 8.83, 9.41], [2.74, 5.88, 9.75], [3.82, 7.55, 10.34], [1.18, 5.01, 10.67], [2.18, 8.31, 11.24], [4.83, 6.3, 11.66], [4.82, 8.81, 11.97], [2.15, 5.73, 12.45], [1.17, 7.56, 12.97], [3.85, 5.04, 13.31], [2.87, 8.25, 13.83], [0.2, 6.3, 14.37], [0.2, 8.82, 14.53], [2.87, 5.73, 15.07], [3.85, 7.56, 15.58], [1.17, 5.04, 15.93], [2.15, 8.25, 16.44], [4.81, 6.3, 16.98], [4.81, 8.82, 17.14], [2.15, 5.73, 17.68], [1.17, 7.56, 18.2], [3.85, 5.04, 18.54], [2.87, 8.25, 19.05], [0.2, 6.29, 19.57], [0.18, 8.82, 19.87], [2.85, 5.77, 20.31], [3.83, 7.51, 20.83], [1.17, 5.07, 21.16], [2.3, 8.4, 21.76], [0.0, 6.44, 22.13], [0.01, 8.94, 22.71], [2.38, 5.92, 22.94], [1.29, 7.52, 23.52], [3.79, 5.02, 23.98], [2.8, 8.57, 24.42], [0.15, 6.4, 24.77], [1.36, 8.31, 46.94], [2.31, 6.96, 46.14], [4.08, 0.24, 46.31], [0.08, 8.84, 45.64], [3.91, 7.27, 45.31], [2.65, 0.52, 44.54], [1.03, 9.14, 43.97], [2.58, 7.57, 43.5], [3.83, 0.84, 42.65], [0.06, 9.48, 42.34], [4.08, 7.92, 41.8], [0.06, 6.36, 41.26], [1.31, 9.96, 40.95], [2.59, 8.28, 40.16], [1.03, 6.74, 39.62], [0.08, 0.16, 39.08], [3.82, 8.55, 38.29], [0.06, 7.12, 37.98], [1.57, 0.53, 37.43], [2.57, 9.04, 36.89], [1.31, 7.61, 36.58], [0.08, 0.89, 35.78], [3.54, 9.42, 35.25], [0.08, 7.88, 34.71], [1.31, 1.16, 33.92], [2.57, 9.8, 33.61], [1.57, 8.25, 33.06], [2.57, 6.69, 32.52], [3.82, 0.22, 32.21], [0.08, 8.61, 31.41], [3.54, 7.05, 30.9], [2.61, 0.53, 30.33], [1.33, 8.9, 29.59], [2.57, 7.44, 29.27], [4.08, 0.89, 28.64], [0.07, 9.35, 28.18], [3.88, 7.88, 27.94], [2.29, 0.95, 27.27], [0.76, 9.62, 26.44], [2.6, 8.48, 26.35], [3.87, 3.28, 46.94], [4.82, 1.92, 46.14], [1.58, 5.27, 46.31], [2.59, 3.8, 45.64], [1.4, 2.23, 45.31], [0.14, 5.56, 44.54], [3.53, 4.1, 43.97], [0.07, 2.53, 43.5], [1.32, 5.88, 42.65], [2.57, 4.44, 42.34], [1.57, 2.88, 41.8], [2.57, 1.32, 41.26], [3.82, 4.92, 40.95], [0.08, 3.24, 40.16], [3.54, 1.7, 39.62], [2.58, 5.2, 39.08], [1.31, 3.52, 38.29], [2.57, 2.08, 37.98], [4.08, 5.56, 37.43], [0.06, 4.01, 36.89], [3.82, 2.57, 36.58], [2.59, 5.93, 35.78], [1.03, 4.39, 35.25], [2.58, 2.85, 34.71], [3.82, 6.2, 33.92], [0.06, 4.76, 33.61], [4.08, 3.21, 33.06], [0.06, 1.65, 32.52], [1.31, 5.26, 32.21], [2.59, 3.58, 31.41], [1.02, 2.04, 30.87], [0.13, 5.55, 30.31], [3.83, 3.87, 29.58], [0.06, 2.45, 29.22], [1.58, 5.93, 28.61], [2.64, 4.35, 28.13], [1.34, 2.91, 27.81], [0.36, 6.37, 26.79], [3.7, 4.78, 26.63], [4.76, 2.92, 26.12]], "relaxed_positions_A": [[0.01, 3.82, 6.82], [2.46, 1.13, 7.0], [1.2, 2.53, 7.75], [3.79, 10.03, 7.93], [2.72, 3.43, 8.62], [0.08, 1.29, 8.87], [0.11, 3.79, 9.41], [2.74, 0.84, 9.75], [3.82, 2.52, 10.34], [1.18, 10.05, 10.67], [2.18, 3.27, 11.24], [4.83, 1.26, 11.66], [4.82, 3.77, 11.97], [2.15, 0.69, 12.45], [1.17, 2.52, 12.97], [3.85, 0.0, 13.31], [2.87, 3.21, 13.83], [0.2, 1.26, 14.37], [0.2, 3.78, 14.53], [2.87, 0.69, 15.07], [3.85, 2.52, 15.58], [1.17, 0.0, 15.93], [2.15, 3.21, 16.44], [4.81, 1.26, 16.98], [4.81, 3.78, 17.14], [2.15, 0.69, 17.68], [1.17, 2.52, 18.2], [3.85, 0.0, 18.54], [2.87, 3.21, 19.05], [0.19, 1.26, 19.55], [0.18, 3.79, 19.82], [2.84, 0.74, 20.29], [3.82, 2.52, 20.82], [1.2, -0.01, 21.18], [2.14, 3.25, 21.66], [4.84, 1.25, 22.1], [4.8, 3.87, 22.58], [2.22, 0.8, 23.0], [1.15, 2.5, 23.42], [3.88, 0.08, 23.81], [2.39, 3.58, 24.38], [4.75, 1.69, 24.66], [0.01, 8.85, 6.82], [2.46, 6.16, 7.0], [1.2, 7.57, 7.75], [3.79, 4.99, 7.93], [2.72, 8.47, 8.62], [0.08, 6.32, 8.87], [0.11, 8.83, 9.41], [2.74, 5.88, 9.75], [3.82, 7.55, 10.34], [1.18, 5.01, 10.67], [2.18, 8.31, 11.24], [4.83, 6.3, 11.66], [4.82, 8.81, 11.97], [2.15, 5.73, 12.45], [1.17, 7.56, 12.97], [3.85, 5.04, 13.31], [2.87, 8.25, 13.83], [0.2, 6.3, 14.37], [0.2, 8.82, 14.53], [2.87, 5.73, 15.07], [3.85, 7.56, 15.58], [1.17, 5.04, 15.93], [2.15, 8.25, 16.44], [4.81, 6.3, 16.98], [4.81, 8.82, 17.14], [2.15, 5.73, 17.68], [1.17, 7.56, 18.2], [3.85, 5.04, 18.54], [2.87, 8.25, 19.05], [0.21, 6.28, 19.54], [0.18, 8.82, 19.85], [2.86, 5.76, 20.29], [3.85, 7.51, 20.84], [1.18, 5.05, 21.17], [2.27, 8.36, 21.72], [-0.0, 6.41, 22.11], [-0.01, 8.91, 22.69], [2.37, 5.89, 22.91], [1.27, 7.5, 23.53], [3.76, 4.99, 23.98], [2.83, 8.51, 24.36], [0.13, 6.35, 24.73], [1.32, 8.31, 46.89], [2.27, 6.95, 46.09], [4.04, 0.23, 46.26], [0.04, 8.83, 45.59], [3.86, 7.26, 45.26], [2.6, 0.52, 44.5], [0.98, 9.13, 43.92], [2.53, 7.56, 43.46], [3.78, 0.84, 42.61], [0.01, 9.48, 42.29], [4.03, 7.91, 41.76], [0.01, 6.36, 41.21], [1.26, 9.96, 40.9], [2.54, 8.28, 40.11], [0.99, 6.74, 39.57], [0.03, 0.16, 39.04], [3.77, 8.55, 38.24], [0.01, 7.11, 37.93], [1.53, 0.52, 37.39], [2.52, 9.04, 36.84], [1.26, 7.61, 36.53], [0.03, 0.89, 35.74], [3.49, 9.42, 35.2], [0.03, 7.88, 34.67], [1.26, 1.16, 33.87], [2.52, 9.8, 33.56], [1.53, 8.24, 33.02], [2.52, 6.69, 32.47], [3.77, 0.22, 32.16], [0.03, 8.61, 31.37], [3.5, 7.05, 30.85], [2.58, 0.52, 30.27], [1.29, 8.89, 29.53], [2.54, 7.43, 29.22], [4.04, 0.86, 28.59], [0.03, 9.32, 28.13], [3.85, 7.85, 27.87], [2.3, 0.94, 27.2], [0.72, 9.61, 26.36], [2.52, 8.42, 26.3], [3.82, 3.27, 46.89], [4.77, 1.92, 46.09], [1.53, 5.27, 46.26], [2.54, 3.8, 45.59], [1.35, 2.23, 45.26], [0.09, 5.56, 44.5], [3.49, 4.1, 43.92], [0.03, 2.53, 43.46], [1.27, 5.88, 42.61], [2.52, 4.44, 42.29], [1.53, 2.88, 41.76], [2.52, 1.32, 41.21], [3.77, 4.92, 40.9], [0.03, 3.24, 40.11], [3.49, 1.7, 39.57], [2.54, 5.2, 39.04], [1.26, 3.51, 38.24], [2.52, 2.08, 37.93], [4.03, 5.56, 37.39], [0.01, 4.0, 36.84], [3.77, 2.57, 36.53], [2.54, 5.93, 35.74], [0.99, 4.38, 35.2], [2.54, 2.84, 34.67], [3.77, 6.2, 33.87], [0.01, 4.76, 33.56], [4.03, 3.21, 33.02], [0.01, 1.65, 32.47], [1.26, 5.25, 32.16], [2.54, 3.57, 31.37], [0.99, 2.02, 30.82], [0.09, 5.54, 30.26], [3.79, 3.85, 29.54], [0.03, 2.43, 29.18], [1.55, 5.91, 28.57], [2.61, 4.34, 28.1], [1.3, 2.88, 27.77], [0.48, 6.37, 26.68], [3.68, 4.81, 26.6], [4.68, 2.95, 26.09]], "largest_force_eV_per_A": 0.071}, "notes_on_the_results": {"warnings": ["HfO₂'s bare levels, and so the dipole, are those of its partly filled plane, and may be far from a real surface's. So may the line-up, where the crystals hardly bond."]}, "run_times": ["structure search with the learned potential PET-MAD and D3 (164 atoms): 367 s on 16 vCPUs (Intel Xeon).", "r²SCAN+rVV10 potentials and edges of a bulk crystal in our DFT code, 2 runs (8 to 12 atoms): 5 to 10 s each on 16 vCPUs (AMD EPYC, Intel Xeon).", "HSE06 band edges of a bulk crystal in our DFT code, 2 runs (8 to 12 atoms): 9 to 11 s each on 16 vCPUs (AMD EPYC).", "r²SCAN+rVV10 relaxation of a slab in our DFT code, 5 runs (80 to 164 atoms): 95 to 1,289 s each on 16 vCPUs (AMD EPYC, Intel Xeon).", "r²SCAN+rVV10 single point of a slab in our DFT code, 5 runs (80 to 164 atoms): 50 to 299 s each on 16 vCPUs (AMD EPYC, Intel Xeon)."]}